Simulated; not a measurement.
{"formula": "ScPtZn4", "space_group": "Pmma", "property": "plasma frequency and Fermi velocity", "method": {"name": "r²SCAN", "program": "The DFT code and BoltzTraP2 26.3.1", "known_error": "In our tests on 28 metals, its plasma frequencies missed the measured ones by 13% in the median and were mostly too high, most of all in the magnets Fe and FeSn, at 1.7 and 2.6 times the measured."}, "notes": ["BoltzTraP2 interpolated the bands from 1232 irreducible k-points. The sums over the Fermi surface are at 300 K, without spin–orbit coupling. The plasma frequency is Drude's, unscreened. All electrons are taken to have one mean free path λ, which isn't calculated. Correlations that make electrons heavier are left out."], "structure": {"cell": {"a": 7.885, "b": 3.714, "c": 6.72}, "sites": [["Sc", "2e", 0.25, 0, 0.3886], ["Pt", "2e", 0.25, 0, 0.7813], ["Zn", "2a", 0, 0, 0], ["Zn", "2f", 0.25, 0.5, 0.066], ["Zn", "4j", 0.0362, 0.5, 0.6861]], "relaxed_in": "r²SCAN", "starting_structure": "a guess, made by putting other elements into a known structure and scaling its cell"}, "values": {"plasma_frequency_eV": 4.72, "rms_fermi_velocity_1e5_m_per_s": 6.01, "resistivity_times_mean_free_path_1e-16_ohm_m2": 14.1, "lowest_plasma_frequency_eV": 4.2, "highest_plasma_frequency_eV": 5.13, "resistivity_times_mean_free_path_along_best_axis_1e-16_ohm_m2": 11.7, "resistivity_times_mean_free_path_along_worst_axis_1e-16_ohm_m2": 17.2}, "ground_state": {"method": "r²SCAN", "program": "dft", "energy_above_hull_meV_per_atom": 84, "magnetic_order": "none"}, "notes_on_the_results": {"notes": ["The plasma frequency is 5.13 eV along b, 4.78 along a and 4.20 along c, with a root mean square of 4.72. On their own k-mesh, these sums have 0.39 states per eV and atom at the Fermi level.", "The resistivity times λ is 11.7 × 10⁻¹⁶ Ω m² along b, 14.5 along a and 17.2 along c, with a harmonic mean of 14.1."]}, "run_times": {"this_property": ["r²SCAN single point with band energies, 7 runs (12 atoms, 240 k-points): from 7 s (bands at 75 k-points) to 32 s (bands at 320 k-points) on 16 vCPUs (Intel Xeon), summing to 2.1 min.", "BoltzTraP2, band interpolation and Boltzmann transport, 4 runs (12 atoms, 7 bands): from 4 s (75 irreducible k-points) to 10 s (1,232 irreducible k-points) on 4 vCPUs (AMD EPYC), summing to 23 s.", "Together these used 35 vCPU-minutes."]}}